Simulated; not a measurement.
{"series": "Adsorption of ethyl compounds, EtX, on bare monoclinic WO₃(001)", "what_changes": "the head group X", "about": "These values are gathered from the members' own records, and the series may have further members that aren't given here. A pair of members is compared in the methods that have both. The methods disagree on it if two put it in opposite orders, each by more than any stated margin, and it's otherwise too close to tell if one is within that margin. Signs are counted likewise. A percentage is null where the mean size is within the margin. Agreement between methods doesn't show that they're right.", "quantities": [{"quantity": "adsorption energy, in eV", "methods_and_checks": ["Plane-wave PAW DFT, with one adsorbate in a periodic slab's cell. A learned potential proposed the poses, r²SCAN+rVV10 relaxed the best, and the other functionals took its lowest structure, which they relaxed again on metals and left as it was elsewhere, so another form may be lower in them. Each value is for the lowest structure found in which the adsorbate stays whole, counted from the clean slab and the free adsorbate, and is negative for binding. A member that reacted in every start, or in effect in its lowest structure, is missing. Reactions weren't searched for and no barrier was calculated, so a member with no remark on a lower product may be only metastable too. Members can also differ in their cell, as each one's coverage shows, and unlike surfaces in their slab's thickness and in how fully they're ended."], "members": [{"member": "EtOH", "note": "0.9 per nm²; O bonded to the surface's W at 2.25 Å, hydrogen-bonded", "r²SCAN+rVV10": -1.46, "rev-vdW-DF2": -1.25, "RPBE-D3": -0.97, "HSE06-D3": -1.21, "ωB97M-V": -1.43}, {"member": "EtSH", "note": "0.9 per nm²; S bonded to the surface's W at 2.80 Å; its class is unchecked against measurements", "r²SCAN+rVV10": -1.14, "rev-vdW-DF2": -0.97, "RPBE-D3": -0.93, "HSE06-D3": -1.15, "ωB97M-V": -1.08}, {"member": "EtCOOH", "note": "0.9 per nm²; O bonded to the surface's W at 2.18 Å, hydrogen-bonded", "r²SCAN+rVV10": -1.52, "rev-vdW-DF2": -1.29, "RPBE-D3": -0.94, "HSE06-D3": -1.3, "ωB97M-V": -1.47}, {"member": "EtI", "note": "0.9 per nm²; I bonded to the surface's W at 3.23 Å; its class is unchecked against measurements", "r²SCAN+rVV10": -0.83, "rev-vdW-DF2": -0.69, "RPBE-D3": -0.69, "HSE06-D3": -0.91, "ωB97M-V": -0.82}], "agreement": {"margin": 0.05, "all methods": {"on_each_member's_sign": {"agree": 4, "disagree": 0}, "on_each_pair's_order": {"agree": 3, "disagree": 0, "too_close_to_tell": 3}}, "rev-vdW-DF2 against r²SCAN+rVV10": {"on_each_member's_sign": {"agree": 4, "disagree": 0}, "on_each_pair's_order": {"agree": 5, "disagree": 0, "too_close_to_tell": 1}, "mean_difference": 0.187, "mean_absolute_difference_as_percent_of_the_mean_size": 15.2, "mean_absolute_difference_in_changes_between_members_as_percent_of_their_mean_size": 13.0}, "RPBE-D3 against r²SCAN+rVV10": {"on_each_member's_sign": {"agree": 4, "disagree": 0}, "on_each_pair's_order": {"agree": 3, "disagree": 0, "too_close_to_tell": 3}, "mean_difference": 0.355, "mean_absolute_difference_as_percent_of_the_mean_size": 28.7, "mean_absolute_difference_in_changes_between_members_as_percent_of_their_mean_size": 66.9}, "HSE06-D3 against r²SCAN+rVV10": {"on_each_member's_sign": {"agree": 4, "disagree": 0}, "on_each_pair's_order": {"agree": 6, "disagree": 0}, "mean_difference": 0.095, "mean_absolute_difference_as_percent_of_the_mean_size": 11.3, "mean_absolute_difference_in_changes_between_members_as_percent_of_their_mean_size": 51.0}, "ωB97M-V against r²SCAN+rVV10": {"on_each_member's_sign": {"agree": 4, "disagree": 0}, "on_each_pair's_order": {"agree": 5, "disagree": 0, "too_close_to_tell": 1}, "mean_difference": 0.0375, "mean_absolute_difference_as_percent_of_the_mean_size": 3.0, "mean_absolute_difference_in_changes_between_members_as_percent_of_their_mean_size": 7.1}}}]}